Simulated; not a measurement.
{"formula": "Fr2B2S5", "space_group": "Cmcm", "property": "effective masses", "method": {"name": "r²SCAN+rVV10 without spin–orbit coupling or phonons, as the bare bands' conductivity masses, averaged over each edge's carriers at 300 K", "program": "The DFT code and BoltzTraP2 26.3.1", "known_error": "In our tests against HSE06 with spin–orbit coupling, r²SCAN's mean masses were 8% off for the electrons of 12 semiconductors and 13% off for the holes of nine, which were mostly too light."}, "notes": ["A carrier's mass is the harmonic mean over directions.", "The distance to the next band is the least at one k-point, among the states within 0.1 eV of the edge.", "Coordinates of k are in the reciprocal axes of the conventional cell.", "The remaining notes are on the crystal's structure and ground state.", "Nearly all the compounds of Fr from which the hull is built are copies of like elements' compounds, so a missing competing phase is likelier than usual.", "The gap in r²SCAN+rVV10 is typically 20 to 30% too narrow, by our tests."], "structure": {"cell": {"a": 15.764, "b": 7.622, "c": 9.265}, "sites": [["Fr", "8e", 0.1501, 0, 0], ["B", "8g", 0.0927, 0.4123, 0.25], ["S", "4c", 0, 0.2646, 0.25], ["S", "8g", 0.0665, 0.6468, 0.25], ["S", "8g", 0.1982, 0.342, 0.25]], "relaxed_in": "r²SCAN+rVV10", "starting_structure": "a guess, made by putting other elements into another crystal's structure, with its cell estimated from like compounds, by learned potentials and a fit to DFT's volumes"}, "values": {"electron_mass_mₑ": 1.9, "electron_masses_by_direction_mₑ": {"along a": 1.3, "along b": 1.9, "along c": 4.3}, "electron_density_of_states_mass_mₑ": 1.9, "effective_density_of_conduction_states_at_300_K_per_cm3": 6.5e+19, "conduction_bottom_at": "zone-boundary point k = (1, 0, 0)", "distance_to_the_next_conduction_band_eV": 0.02, "hole_mass_mₑ": 1.5, "hole_masses_by_direction_mₑ": {"along b": 0.93, "along a": 1.3, "along c": 5.2}, "hole_density_of_states_mass_mₑ": 1.7, "effective_density_of_valence_states_at_300_K_per_cm3": 5.6e+19, "valence_top_at": "zone-boundary point k = (1, 0, 0)", "distance_to_the_next_valence_band_eV": 0.0}, "ground_state": {"method": "r²SCAN+rVV10", "program": "dft", "energy_above_hull_meV_per_atom": 30, "magnetic_order": "none"}, "run_times": {"this_property": ["r²SCAN+rVV10 single point with band energies, 5 runs (18 atoms, 3×3×3 k-mesh): from 24 s (bands at 28 k-points) to 83 s (bands at 320 k-points) on 16 vCPUs (Intel Xeon), summing to 4.7 min.", "BoltzTraP2, band interpolation and Boltzmann transport (18 atoms, 6 bands, 262 irreducible k-points): 4 s on 4 vCPUs (AMD EPYC).", "Together these used 75 vCPU-minutes."]}}